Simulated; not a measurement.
{"series": "Wet etching by H₂O₂ with H₃O⁺, as an oxidant, with 3 further water molecules: Si–H, with SiH₃ or OSiH₃ on the centre", "what_changes": "the number of OSiH₃ groups on the centre", "about": "These values are gathered from the members' own records, and the series may have further members that aren't given here. A pair of members is compared in the methods that have both. The methods disagree on it if two put it in opposite orders, each by more than any stated margin, and it's otherwise too close to tell if one is within that margin. Signs are counted likewise. A percentage is null where the mean size is within the margin. Agreement between methods doesn't show that they're right.", "quantities": [{"quantity": "the free-energy barrier at 25 °C, in kJ/mol, as the largest rise from the separate reactants, their complex or an intermediate", "methods_and_checks": ["Each cluster is a free molecule, whose name gives the bond that breaks after a dash, or as atoms 1 and 2 of its SMILES, and one step's rate isn't a film's etch rate. The functionals' values are def2-TZVPD single points by PySCF 2.15.1, in SMD water unless another continuum is named, on B3LYP-D4's structures, which a learned potential proposed, and with B3LYP-D4's vibrations. Any CCSD(T) is Psi4 1.11's DLPNO, with MP2's correction to the basis limit and ωB97M-V's solvation. The separate reactants are the cluster alone, and the etchant with its waters, each at 1 mol/L but for water, which is pure. Every method's barrier is along the path whose top is the lowest found by ωB97M-V, though it may start from a minimum beside that path, and every method's highest free energy is on that same path, which needn't be the lowest by the other methods. These calculations missed their check against measurements. ωB97M-V's barriers are 13 kJ/mol (17%) off on average for molecules in water, and order 49 of 53 clearly different pairs rightly, but its differences are about as far off as the measured ones are large. Against films' etch rates it's 27 kJ/mol (30%) off for Si, Ge and their compounds, and 44 (54%) too low for metals' oxides. It orders only 24 of 35 clear pairs of films rightly, and wrongly makes nitride faster than silica in dilute HF, and Ge slower than Si in H₂O₂.", "In our oxidations by peroxides, ωB97M-V is on average 14 kJ/mol (about 12% of the barrier) above CCSD(T) at 100 highest saddles whose O–O is over 1.7 Å, by up to 49, but on average level with it at 292 shorter ones. So a barrier with a long O–O is probably too high, and its choice between two mechanisms with unlike O–O lengths is unreliable.", "The products' complex is the lowest oxidised form that was found, which may lie further steps beyond the last saddle.", "The etchant's parts start together, and the cost of bringing them together from a dilute bath is left out."], "members": [{"member": "Si(SiH₃)₃–H", "note": "Oxidation in one step. Its zero leaves out the coming together of H₂O₂ and H₃O⁺ from a dilute bath, whose free energy is +17 kJ/mol by ωB97M-V at 1 mol/L, from three waters round each.", "ωB97M-V": 148.2, "PBE0-D3(BJ)": 121.4, "r²SCAN-D4": 88.2, "LC-ωPBE-D3(BJ)": 169.5, "ωB97M-V in C-PCM": 145.5}, {"member": "Si(OSiH₃)₃–H", "note": "Oxidation in several steps. Its zero leaves out the coming together of H₂O₂ and H₃O⁺ from a dilute bath, whose free energy is +17 kJ/mol by ωB97M-V at 1 mol/L, from three waters round each.", "ωB97M-V": 129.6, "PBE0-D3(BJ)": 115.1, "r²SCAN-D4": 84.2, "LC-ωPBE-D3(BJ)": 142.2, "ωB97M-V in C-PCM": 132.0}], "agreement": {"margin": 4.0, "all methods": {"on_each_member's_sign": {"agree": 2, "disagree": 0}, "on_each_pair's_order": {"agree": 0, "disagree": 0, "too_close_to_tell": 1}}, "PBE0-D3(BJ) against ωB97M-V": {"on_each_member's_sign": {"agree": 2, "disagree": 0}, "on_each_pair's_order": {"agree": 1, "disagree": 0}, "mean_difference": -20.6, "mean_absolute_difference_as_percent_of_the_mean_size": 14.9, "mean_absolute_difference_in_changes_between_members_as_percent_of_their_mean_size": 66.1}, "r²SCAN-D4 against ωB97M-V": {"on_each_member's_sign": {"agree": 2, "disagree": 0}, "on_each_pair's_order": {"agree": 0, "disagree": 0, "too_close_to_tell": 1}, "mean_difference": -52.7, "mean_absolute_difference_as_percent_of_the_mean_size": 37.9, "mean_absolute_difference_in_changes_between_members_as_percent_of_their_mean_size": 78.5}, "LC-ωPBE-D3(BJ) against ωB97M-V": {"on_each_member's_sign": {"agree": 2, "disagree": 0}, "on_each_pair's_order": {"agree": 1, "disagree": 0}, "mean_difference": 17.0, "mean_absolute_difference_as_percent_of_the_mean_size": 12.2, "mean_absolute_difference_in_changes_between_members_as_percent_of_their_mean_size": 46.8}, "ωB97M-V in C-PCM against ωB97M-V": {"on_each_member's_sign": {"agree": 2, "disagree": 0}, "on_each_pair's_order": {"agree": 1, "disagree": 0}, "mean_difference": -0.15, "mean_absolute_difference_as_percent_of_the_mean_size": 1.8, "mean_absolute_difference_in_changes_between_members_as_percent_of_their_mean_size": 27.4}}}, {"quantity": "the path's highest free energy above the separate reactants at 25 °C, in kJ/mol", "methods_and_checks": ["Each cluster is a free molecule, whose name gives the bond that breaks after a dash, or as atoms 1 and 2 of its SMILES, and one step's rate isn't a film's etch rate. The functionals' values are def2-TZVPD single points by PySCF 2.15.1, in SMD water unless another continuum is named, on B3LYP-D4's structures, which a learned potential proposed, and with B3LYP-D4's vibrations. Any CCSD(T) is Psi4 1.11's DLPNO, with MP2's correction to the basis limit and ωB97M-V's solvation. The separate reactants are the cluster alone, and the etchant with its waters, each at 1 mol/L but for water, which is pure. Every method's barrier is along the path whose top is the lowest found by ωB97M-V, though it may start from a minimum beside that path, and every method's highest free energy is on that same path, which needn't be the lowest by the other methods. These calculations missed their check against measurements. ωB97M-V's barriers are 13 kJ/mol (17%) off on average for molecules in water, and order 49 of 53 clearly different pairs rightly, but its differences are about as far off as the measured ones are large. Against films' etch rates it's 27 kJ/mol (30%) off for Si, Ge and their compounds, and 44 (54%) too low for metals' oxides. It orders only 24 of 35 clear pairs of films rightly, and wrongly makes nitride faster than silica in dilute HF, and Ge slower than Si in H₂O₂.", "In our oxidations by peroxides, ωB97M-V is on average 14 kJ/mol (about 12% of the barrier) above CCSD(T) at 100 highest saddles whose O–O is over 1.7 Å, by up to 49, but on average level with it at 292 shorter ones. So a barrier with a long O–O is probably too high, and its choice between two mechanisms with unlike O–O lengths is unreliable.", "The products' complex is the lowest oxidised form that was found, which may lie further steps beyond the last saddle.", "The etchant's parts start together, and the cost of bringing them together from a dilute bath is left out."], "members": [{"member": "Si(SiH₃)₃–H", "ωB97M-V": 148.2, "PBE0-D3(BJ)": 121.4, "r²SCAN-D4": 88.2, "LC-ωPBE-D3(BJ)": 169.5, "ωB97M-V in C-PCM": 145.5}, {"member": "Si(OSiH₃)₃–H", "ωB97M-V": 129.6, "PBE0-D3(BJ)": 115.1, "r²SCAN-D4": 84.2, "LC-ωPBE-D3(BJ)": 142.2, "ωB97M-V in C-PCM": 132.0}], "agreement": {"margin": 4.0, "all methods": {"on_each_member's_sign": {"agree": 2, "disagree": 0}, "on_each_pair's_order": {"agree": 0, "disagree": 0, "too_close_to_tell": 1}}, "PBE0-D3(BJ) against ωB97M-V": {"on_each_member's_sign": {"agree": 2, "disagree": 0}, "on_each_pair's_order": {"agree": 1, "disagree": 0}, "mean_difference": -20.6, "mean_absolute_difference_as_percent_of_the_mean_size": 14.9, "mean_absolute_difference_in_changes_between_members_as_percent_of_their_mean_size": 66.1}, "r²SCAN-D4 against ωB97M-V": {"on_each_member's_sign": {"agree": 2, "disagree": 0}, "on_each_pair's_order": {"agree": 0, "disagree": 0, "too_close_to_tell": 1}, "mean_difference": -52.7, "mean_absolute_difference_as_percent_of_the_mean_size": 37.9, "mean_absolute_difference_in_changes_between_members_as_percent_of_their_mean_size": 78.5}, "LC-ωPBE-D3(BJ) against ωB97M-V": {"on_each_member's_sign": {"agree": 2, "disagree": 0}, "on_each_pair's_order": {"agree": 1, "disagree": 0}, "mean_difference": 17.0, "mean_absolute_difference_as_percent_of_the_mean_size": 12.2, "mean_absolute_difference_in_changes_between_members_as_percent_of_their_mean_size": 46.8}, "ωB97M-V in C-PCM against ωB97M-V": {"on_each_member's_sign": {"agree": 2, "disagree": 0}, "on_each_pair's_order": {"agree": 1, "disagree": 0}, "mean_difference": -0.15, "mean_absolute_difference_as_percent_of_the_mean_size": 1.8, "mean_absolute_difference_in_changes_between_members_as_percent_of_their_mean_size": 27.4}}}]}